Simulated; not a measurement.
{"formula": "Fr2CuMnS4", "space_group": "Fddd", "property": "effective masses", "method": {"name": "r²SCAN+rVV10 without spin–orbit coupling or phonons, as the bare bands' conductivity masses, averaged over each edge's carriers at 300 K", "program": "The DFT code and BoltzTraP2 26.3.1", "known_error": "We have no test on magnets, whose masses depend strongly on the functional."}, "notes": ["A carrier's mass is the harmonic mean over directions.", "The distance to the next band is the least at one k-point, among the states within 0.1 eV of the edge.", "A density-of-states mass is that of one band with both spins which would hold as many carriers.", "The moments are held in their order, which a real crystal may have lost at 300 K. Another order, even of nearly the same energy, can halve or double a heavy mass.", "Coordinates of k are in the reciprocal axes of the conventional cell.", "The remaining notes are on the crystal's structure and ground state.", "Nearly all the compounds of Fr from which the hull is built are copies of like elements' compounds, so a missing competing phase is likelier than usual.", "Without a U, the gap in r²SCAN+rVV10 of a compound with moments on an open d shell can be several times too narrow.", "r²SCAN+rVV10 can choose the wrong magnetic order, or give one to a crystal that really has none."], "caution": "Some of these results are doubtful; see the notes after them.", "structure": {"origin_choice": 2, "cell": {"a": 5.546, "b": 13.854, "c": 24.305}, "sites": [["Fr", "16g", 0.125, 0.125, 0.3012], ["Cu", "8a", 0.125, 0.125, 0.125], ["Mn", "8b", 0.125, 0.125, 0.625], ["S", "32h", 0.1056, 0.2874, 0.8254]], "relaxed_in": "r²SCAN+rVV10", "starting_structure": "a guess, made by putting other elements into another crystal's structure, with its cell estimated from like compounds, by learned potentials and a fit to DFT's volumes"}, "values": {"electron_mass_mₑ": 1.1, "electron_masses_by_direction_mₑ": {"along b": 0.71, "along a": 1.5, "along c": 1.9}, "electron_density_of_states_mass_mₑ": 1.0, "effective_density_of_conduction_states_at_300_K_per_cm3": 2.6e+19, "conduction_bottom_at": "near k = (0.05, 1, 1)", "distance_to_the_next_conduction_band_of_its_spin_eV": 0.0, "distance_to_the_conduction_bottom_of_the_other_spin_eV": 0.95, "hole_mass_mₑ": 0.96, "hole_masses_by_direction_mₑ": {"along a": 0.34, "along c": 7.1, "along b": 31}, "hole_density_of_states_mass_mₑ": 2.9, "effective_density_of_valence_states_at_300_K_per_cm3": 1.2e+20, "valence_top_at": "zone-boundary point k = (0.5, 0.5, 0.5)", "distance_to_the_next_valence_band_of_its_spin_eV": 0.0, "distance_to_the_valence_top_of_the_other_spin_eV": 0.18}, "ground_state": {"method": "r²SCAN+rVV10", "program": "dft", "energy_above_hull_meV_per_atom": 17, "magnetic_order": "ferromagnetic", "kind_of_order_is_decided_in_this_method": false}, "notes_on_the_results": {"notes": ["The gap of these bands, 0.40 eV, is well under HSE06's, 0.83, but HSE06 can overstate the gaps of such compounds, so either may be the nearer.", "The real crystal may be a metal, without these band edges.", "The remaining notes are on the crystal's structure and ground state.", "The magnetic order is undecided, since the lowest states are too close to rank with confidence."]}, "run_times": {"this_property": ["r²SCAN+rVV10 single point with band energies, 7 runs (16 atoms, 192 k-points, spin-polarised): from 2.1 min (bands at 40 k-points) to 5.2 min (bands at 224 k-points) on 16 vCPUs (Intel Xeon), summing to 24 min.", "BoltzTraP2, band interpolation and Boltzmann transport (16 atoms, 16 bands, 503 irreducible k-points): 25 s on 4 vCPUs (AMD EPYC).", "Together these used 6.5 vCPU-hours."]}}